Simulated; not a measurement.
{"reaction": "HfI4 + SiHCl → Hf(SiHClI)I3", "what": "Insertion in the gas: SiHCl inserts into the Hf–I bond.", "about": "One reaction of two uncharged molecules in the gas. The first is a precursor for atomic layer or chemical vapour deposition, a fragment of one or the product of its earlier exchanges, and the other a co-reactant, etchant, by-product or radical that it may meet. Such reactions run where doses overlap, and are only analogues of those on a surface. The reaction was listed by rule, so the same pair may react faster in another way, and its molecules may never have been made. Each is taken as a monomer, though some, such as BH3 and many of Al's, dimerise. Formulas show which atoms are joined, and no multiple bonds.", "method": {"program": "PySCF 2.15.1, in Gaussian basis sets with density fitting. Elements beyond Kr have scalar-relativistic core potentials, and lighter ones no relativity.", "search": "The learned potential OrbMol-v2 searched each molecule's shapes, conformers and spins. It sought the path from random guesses with the bonds half made, and by drawing the free molecules together, and followed each saddle down on both sides. Isomers of one complex are taken to interconvert freely.", "structures": "The lowest few forms of each molecule and the lowest path's saddles were relaxed in ωB97X-D3(BJ), in def2-TZVP with def2-SVP on C and H. So were that path's intermediates, and the reactants' complex and the deepest one where the potential binds them by over 34 kJ/mol, in one whole spin. That functional also gave the harmonic vibrations (by finite differences), the dipoles, the Mayer bond orders and the Hirshfeld charges, whose free atoms are spherical, spin-restricted Hartree–Fock ones.", "energies": "Single points on those structures in def2-TZVPD, with no counterpoise correction. ωB97M-V is the main method, and each molecule has the spin that is lowest in it. Open shells are unrestricted, and so is a singlet saddle, pair's complex or molecule with a partly filled d shell, where ωB97X-D3(BJ) finds that lower. Those states were tested for stability only in that functional, from which the others start. The d⁰ molecules of Cr, Ru and Os were tested too, unless a doubt says otherwise, but are taken as open shells only where all four functionals prefer that by 8 kJ/mol or more, since exact exchange favours it. Other singlet molecules are restricted and untested. r²SCAN has no exact exchange, and usually puts barriers too low. Spin–orbit coupling is left out, but for the levels of free O, OH and halogen atoms, which are from separate first-order PBE0 runs in our DFT code.", "CCSD(T)": "On restricted Hartree–Fock orbitals with a frozen core, in def2-TZVPP, plus MP2's change on going to def2-QZVPP. It isn't extrapolated to a complete basis. Transition metals' outer s and p shells, and the d shells of Ga to Br and In to I, are correlated in these valence bases with no counterpoise correction, which overbinds their saddles and complexes (by up to 26 kJ/mol, or 39%, in a few tests in MP2).", "thermal_terms": "Ideal gases at 1 bar, of rigid rotors with unscaled harmonic vibrations, each in one conformer. The entropy of modes under about 100 cm⁻¹ is damped by Grimme's formula. All the methods share these terms.", "rates": "Transition-state theory from the free reactants over each saddle, with Eckart's tunnelling. That is in series with their meeting, as hard spheres 5 Å across, and with the products' parting, by detailed balance with such a meeting (or for a single product, with its falling apart at kT/h). They're forward rates, in the limit of high pressure, with any complex in a steady state. An error of 10 kJ/mol changes one eightfold at 300 °C. The shared entropies' error can be tenfold too, and isn't in the spread."}, "known_errors": ["Against measurements on small molecules, ωB97M-V missed three of our five marks. Its reaction enthalpies are off by 7 kJ/mol on average (8%) in 27 cases with no transition metal, which passed, and by 20 (24%) in 14 with one, which missed. Its 16 rates of abstraction are off threefold on average, which passed. Its 12 other rates are off twentyfold, and their changes between like cases by 106%, which missed. The worst are its only two of transition metals: Ti(NMe2)4 with NH3 is ten million times too slow, for no known reason, and Fe(CO)4 with H2, which changes spin, 20,000 times too fast. Its 20 activation energies are off by 7 kJ/mol (42%), which missed. In that order CCSD(T), which lacks that Ti case, is off by 6%, 16%, elevenfold, eightfold and 21%. Four more cases have no calculated rate. Nearly all the rates are of silanes and germanes, and none is of Mo, W, Ru, Rh or Ir, nor of an exchange between centres, a silylation, an addition to an oxo or a transfer of O.", "In 47 random cases with a rate, most of them small, a separate search from other random starts gave one over ten times higher in 1 (2%), by 300,000 times, and over ten times lower in 2.", "DFT refines only the potential's lowest saddle for a stage, unless that fails. "], "molecules": {"HfI4": {"spin": "singlet", "reacting_bonds": ["Hf–I 2.64 Å, order 1.26"], "charges_e": ["Hf +0.39"], "dipole_D": 0.0, "symmetry_number": 12}, "SiHCl": {"spin": "singlet", "dipole_D": 1.05, "symmetry_number": 1}, "Hf(SiHClI)I3": {"spin": "singlet", "reacting_bonds": ["Hf–Si 2.67 Å, order 0.70", "Si–I 2.57 Å, order 0.80"], "charges_e": ["Hf +0.32", "Si +0.15"], "dipole_D": 1.95, "symmetry_number": 1}}, "the_parted_bond_in_the_product": "Hf–I 2.84 Å, order 0.66", "reaction_enthalpy_at_298_K_kJ_mol": {"ωB97M-V": -98.9, "PW6B95-D3(BJ)": -115.7, "PBE0-D3(BJ)": -125.2, "r²SCAN-D4": -116.7, "CCSD(T)": -105.0, "range": "26.3 kJ/mol, 23% of their mean size", "signs": "agree"}, "of_which_zero_point_kJ_mol": 8.8, "reaction_entropy_at_298_K_J_mol_K": -150.0, "ωB97M-V_reaction_free_energy_at_1_bar_kJ_mol": {"100 °C": -42.3, "200 °C": -26.5, "300 °C": -10.9, "400 °C": 4.7}, "paths": [{"whole_spin": "singlet", "tries": 64, "path": "The lowest found. A lower one may exist.", "stages": [{"no_barrier": "On the potential the free reactants can fall together into the product with no barrier. ωB97X-D3(BJ) single points at 24 places on that approach, from +4 to -149 kJ/mol over those molecules in their lowest spins, show none over 4 kJ/mol, though one between two of them wouldn't show, and that functional and basis tend to bind more than ωB97M-V does."}], "lowest_complexes_found": [{"what": "the reactants' complex", "enthalpy_over_the_free_reactants_at_298_K_kJ_mol": {"ωB97M-V": -73.6, "PW6B95-D3(BJ)": -89.1, "PBE0-D3(BJ)": -92.6, "r²SCAN-D4": -83.8, "range": "19.0 kJ/mol, 22% of their mean size", "signs": "agree"}, "entropy_at_298_K_J_mol_K": -151.5, "parting": ["Hf–I 2.76 Å, order 0.79"], "forming": ["Hf–Si 3.32 Å, order 0.20", "Si–I 2.69 Å, order 0.68"], "other_bonds_between_the_two": ["Hf–H 2.06 Å, order 0.30"], "charge_on_the_first_reactants_atoms_e": 0.11}]}], "rates": {"no_saddle": "The methods enter only by the reaction's free energy, so their agreement says nothing of the rate's error.", "°C": [100, 200, 300, 400], "log10_rate_constant_cm3_per_molecule_and_s": {"hard spheres": [-9.5, -9.5, -9.4, -9.4]}, "ωB97M-V_log10_chance_per_collision": [0.0, 0.0, 0.0, 0.0], "ωB97M-V_limited_at_300_°C_by": "the reactants' meeting, so this is only a ceiling, and the need to line up can make the real rate far lower"}, "doubts": ["A single product has to lose its energy in collisions, so at a reactor's low pressure the rate can be far lower, or the product may fall apart in another way."], "notes_on_the_results": {"doubts": ["In the product the parted bond is only 0.20 Å longer than it was, so some of it remains, as a bridge or as in a σ complex."]}, "run_times": ["search over shapes, conformers and spins, with the learned potential OrbMol-v2, 3 runs (3 to 8 atoms): 14 to 33 s each on 4 vCPUs (AMD EPYC).", "ωB97X-D3(BJ) relaxations and vibrations, and single points in four functionals, in PySCF (5 atoms): 308 s on 8 vCPUs (AMD EPYC).", "ωB97X-D3(BJ) relaxations and vibrations, and single points in four functionals, in PySCF (3 atoms): 33 s on 4 vCPUs (AMD EPYC).", "ωB97X-D3(BJ) relaxations and vibrations, and single points in four functionals, in PySCF (8 atoms): 2,550 s on 16 vCPUs (AMD EPYC).", "search for a reaction's path, with the learned potential OrbMol-v2 (8 atoms): 160 s on 16 vCPUs (AMD EPYC).", "ωB97X-D3(BJ) single points along a path, in PySCF (8 atoms): 385 s on 16 vCPUs (AMD EPYC).", "ωB97X-D3(BJ) relaxation of a complex, its vibrations, and single points in four functionals, in PySCF (8 atoms): 1,607 s on 16 vCPUs (AMD EPYC).", "CCSD(T) in a triple-zeta basis, and MP2 in that and a quadruple-zeta one, in PySCF (5 atoms): 1,367 s on 16 vCPUs (AMD EPYC).", "CCSD(T) in a triple-zeta basis, and MP2 in that and a quadruple-zeta one, in PySCF (3 atoms): 40 s on 4 vCPUs (AMD EPYC).", "CCSD(T) in a triple-zeta basis, and MP2 in that and a quadruple-zeta one, in PySCF (8 atoms): 3,038 s on 32 vCPUs (Intel Xeon)."]}